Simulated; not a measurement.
{"material": "P-3m1 La₂O₃(0001) on C2/c ZnSiO₃(100)", "family": "junctions of semiconductors and insulators", "design": {"substrate": "ZnSiO3", "film": "La2O3", "fit": 1}, "method": "One abrupt interface between two stoichiometric slabs in vacuum, at 0 K, with the film strained to the substrate. Indices are on the axes of each space group's standard setting. Each crystal was relaxed beforehand in r²SCAN+rVV10 in VASP. The learned potential PET-MAD ranked its faces and endings, and with D3 chose the arrangement, and but for magnetic metals and some other magnets set the film's thinning and inner displacements and each slab's far face, which DFT holds as they are. r²SCAN+rVV10 in our DFT code (PAW, 480 eV, dipole correction) relaxed up to 6 Å on each side of the interface, and the same atoms of each slab alone, for up to three pairs of endings. The values are those of the pair with the highest work of separation less the cost of its two cuts, which is the potential's less what the bare slabs gain in DFT. Band edges are those of the unstrained bulk crystals in HSE06, plus any spin–orbit shift from r²SCAN in VASP, lined up by the atoms' potentials in each slab's middle, and followed to the interface along any field there.", "check_against_measurements": {"summary": "The valence offsets were compared with published measurements on 103 pairs, whatever face was measured, and the conduction offsets on 40, many of them derived from measured gaps. They were 0.91 and 0.93 eV off (root mean square). Half of the valence offsets were within 0.38 eV, but 19 missed by over 1 eV, and the worst by 3.9 eV. Sorted afterwards, those with a face that is said to be made neutral by a partly filled plane, or with a warning of a field, did no better than predicting no change, and those with a gap of over 6 eV were about 1.2 eV off. The work and the dipole are unchecked. About a fifth of the library was added after this comparison: most of its magnets, ordered alloys and semimetals, every crystal of over 24 atoms, and those with Pr, Nd or a noble gas.", "properties": {"valence offset": {"bar": "missed, with a mean error in a change of 0.92 eV, against a bar of 0.35 and 1.76 for predicting no change", "least_change_taken_as_resolved": "0.95 eV"}, "conduction offset": {"bar": "missed, with a mean error in a change of 0.70 eV, against a bar of 0.35 and 1.42 for predicting no change", "least_change_taken_as_resolved": "0.95 eV"}}}, "warnings": ["Nothing tests how far the two crystals would react in time, or whether this interface could be grown. Other faces, endings or oxygen contents can give very different values."], "caution": "Some of these results are doubtful; see the notes after them.", "substrate": {"formula": "ZnSiO3", "space_group": "C2/c", "lattice_lengths_A": [9.714, 9.108, 5.284], "face": "(100)", "cells_in_the_ending": 1, "outer_planes_before_relaxing": "Zn₂, O₆ at 1.2 Å, Si₂ at 1.8 Å, Si₂ at 2.8 Å (the cut goes through a plane of Zn₄, and leaves it partly filled, with Zn₂)", "on_the_relaxed_bare_face": "each element's outermost atom lies at a depth of 0.0 Å for Zn, 0.1 Å for O and 1.0 Å for Si", "hse06_gap_eV": 5.55, "r2scan_rvv10_gap_without_spin_orbit_coupling_eV": 4.15, "spin_orbit_coupling_included": true, "bare_ionisation_energy_eV": 7.79, "bare_electron_affinity_eV": 2.24}, "film": {"formula": "La2O3", "space_group": "P-3m1", "lattice_lengths_A": [3.924, 3.924, 6.077], "face": "(0001)", "cells_in_the_ending": 1, "outer_planes_before_relaxing": "O, La at 0.7 Å, O at 2.1 Å", "on_the_relaxed_bare_face": "each element's outermost atom lies at a depth of 0.0 Å for O and 0.6 Å for La", "note": "The lattice lengths are the unstrained crystal's, and the bare levels the strained film's.", "hse06_gap_eV": 5.27, "r2scan_rvv10_gap_without_spin_orbit_coupling_eV": 4.18, "spin_orbit_coupling_included": true, "bare_ionisation_energy_eV": 6.18, "bare_electron_affinity_eV": 0.91}, "fit": "7 cells of La₂O₃(0001) on 2 of ZnSiO₃(100), with [1-540] along [01-1], in 96.3 Å² and 265 atoms; the film is strained by +1.8% and +1.3% in the plane and −1.9% along its normal", "values": {"valence_offset_eV": 1.18, "conduction_offset_eV": 0.91, "work_of_separation_J_per_m2": 1.28, "shortest_distance_across_A": 1.86, "interface_dipole_eV": -0.43, "alignment": "staggered (type II), with the lower conduction edge in ZnSiO₃ and the higher valence edge in La₂O₃"}, "standard_errors": {}, "definitions": {"valence_offset_eV": "The film's valence edge less the substrate's.", "conduction_offset_eV": "The film's conduction edge less the substrate's.", "work_of_separation_J_per_m2": "The energy to part the interface into two relaxed slabs, with the film still strained.", "shortest_distance_across_A": "The shortest distance between an atom of the substrate and one of the film.", "interface_dipole_eV": "How far joining raises the film's levels against the substrate's, from where a common vacuum level puts them."}, "search": ["the learned potential PET-MAD, with D3's dispersion, relaxed 32 placings, and has a work of separation of 1.48 J/m² for this one", "ZnSiO₃ ends, before relaxing and in one cell of its face, in Zn₂, O₆ at 1.2 Å, Si₂ at 1.8 Å, Si₂ at 2.8 Å (the cut goes through a plane of Zn₄, and leaves it partly filled, with Zn₂)", "La₂O₃ ends, before relaxing and in one cell of its face, in O, La at 0.7 Å, O at 2.1 Å"], "other_endings": [], "bonding": "shortest distance across 1.86 Å (O–Zn, the film's atom first); contacts within 1.17 times their covalent radii and 0.7 Å of both atoms' shortest: O–Zn 4.2 per nm² at 1.86–2.00 Å, La–O 7.3 per nm² at 2.58–3.10 Å, La–Si 1.0 per nm² at 3.67 Å", "structure": {"cell_A": [[5.284, 9.108, 0.0], [-5.284, 9.108, 0.0], [0.0, 0.0, 48.0]], "symbols": "Zn Zn O O O O O O Si Si Si Si O O O O O O Zn Zn Zn Zn O O O O O O Si Si Si Si O O O O O O Zn Zn Zn Zn O O O O O O Si Si Si Si O O O O O O Zn Zn Zn Zn O O O O O O Si Si Si Si O O O O O O Zn Zn Zn Zn O O O O O O Si Si Si Si O O O O O O Zn Zn Zn Zn O O O O O O Si Si Si Si O O O O O O Zn Zn Zn Zn O O O O O O Si Si Si Si O O O O O O Zn Zn Zn Zn O O O O O O Si Si Si Si O O O O O O Zn Zn O La O La O O La O La O O La O La O O La O La O O La O La O O La O La O O La O La O O La O La O O La O La O O La O La O O La O La O O La O La O O La O La O O La O La O O La O La O O La O La O O La O La O O La O La O O La O La O O La O La O O La O La O", "substrate_atoms": 160, "positions_from_the_learned_potential_A": [[-0.11, 10.02, 6.6], [0.04, 15.67, 6.93], [0.85, 2.44, 6.93], [3.46, 6.56, 6.89], [-1.91, 9.93, 7.07], [0.7, 8.33, 7.13], [-1.24, 13.2, 7.22], [1.33, 5.0, 7.18], [0.3, 3.71, 7.66], [2.95, 5.25, 7.63], [-1.97, 9.9, 8.65], [0.71, 8.4, 8.77], [-0.45, 9.47, 9.22], [2.2, 8.81, 9.23], [0.36, 3.78, 9.29], [2.96, 5.3, 9.27], [-2.36, 11.28, 9.42], [0.28, 6.93, 9.33], [1.37, 5.46, 10.47], [-1.28, 12.66, 10.43], [1.35, 2.39, 10.43], [-1.31, 15.77, 10.4], [2.46, 6.9, 11.55], [-0.18, 11.31, 11.55], [-0.29, 14.43, 11.56], [-2.93, 12.89, 11.56], [0.68, 8.85, 11.73], [-1.96, 9.36, 11.73], [2.15, 8.33, 12.23], [-0.49, 9.88, 12.23], [-0.3, 14.44, 13.19], [-2.94, 12.89, 13.19], [1.17, 4.81, 13.69], [-1.47, 13.41, 13.69], [2.14, 8.34, 13.86], [-0.5, 9.88, 13.86], [-0.61, 15.87, 13.87], [-3.25, 11.46, 13.87], [-2.16, 10.05, 14.98], [0.48, 8.16, 14.98], [3.12, 6.95, 14.98], [0.48, 2.15, 14.98], [-1.08, 11.46, 16.08], [1.56, 6.76, 16.08], [-3.83, 9.88, 16.1], [4.09, 8.34, 16.1], [2.42, 4.3, 16.27], [-0.22, 13.92, 16.27], [-1.39, 12.89, 16.76], [1.25, 5.33, 16.76], [-3.84, 9.88, 17.73], [4.09, 8.33, 17.73], [-2.37, 9.36, 18.22], [0.27, 8.85, 18.22], [-1.42, 12.92, 18.4], [1.26, 5.33, 18.41], [1.14, 2.19, 18.44], [3.75, 6.93, 18.46], [-0.44, 14.66, 19.52], [-3.12, 12.75, 19.49], [-0.46, 11.54, 19.52], [2.18, 6.75, 19.59], [0.55, 6.86, 20.66], [-2.06, 11.42, 20.6], [-2.1, 14.52, 20.76], [0.46, 3.79, 20.67], [4.35, 8.79, 20.84], [-3.67, 9.31, 20.99], [0.4, 8.35, 21.27], [-2.23, 9.96, 21.29], [-2.12, 14.28, 22.37], [0.4, 3.85, 22.29], [-0.78, 13.45, 22.83], [1.92, 4.17, 22.78], [0.38, 8.54, 22.91], [-2.03, 10.03, 22.92], [3.0, 6.41, 23.36], [0.03, 2.56, 23.19], [3.7, 8.17, 23.66], [-0.07, 10.43, 23.37], [-0.11, 0.92, 6.6], [0.04, 6.56, 6.93], [0.85, 11.55, 6.93], [-1.83, 6.56, 6.89], [3.38, 9.93, 7.07], [-4.59, 8.33, 7.13], [-1.24, 4.09, 7.22], [1.33, 14.11, 7.18], [0.3, 12.82, 7.66], [-2.33, 5.25, 7.63], [3.31, 9.9, 8.65], [-4.58, 8.4, 8.77], [4.83, 9.47, 9.22], [-3.08, 8.81, 9.23], [0.36, 12.88, 9.29], [-2.33, 5.3, 9.27], [2.93, 11.28, 9.42], [0.28, 16.04, 9.33], [1.37, 14.57, 10.47], [-1.28, 3.56, 10.43], [1.35, 11.49, 10.43], [-1.31, 6.66, 10.4], [-2.83, 6.9, 11.55], [-0.18, 2.2, 11.55], [-0.29, 5.33, 11.56], [2.35, 12.89, 11.56], [-4.6, 8.85, 11.73], [3.32, 9.36, 11.73], [-3.14, 8.33, 12.23], [4.79, 9.88, 12.23], [-0.3, 5.33, 13.19], [2.35, 12.89, 13.19], [1.17, 13.92, 13.69], [-1.47, 4.3, 13.69], [-3.14, 8.34, 13.86], [4.78, 9.88, 13.86], [-0.61, 6.76, 13.87], [2.04, 11.46, 13.87], [3.12, 10.05, 14.98], [0.48, 17.27, 14.98], [-2.16, 6.95, 14.98], [0.48, 11.26, 14.98], [-1.08, 2.35, 16.08], [-3.72, 6.76, 16.08], [1.45, 9.88, 16.1], [-1.19, 8.34, 16.1], [2.42, 13.41, 16.27], [-0.22, 4.81, 16.27], [-1.39, 3.78, 16.76], [1.25, 14.44, 16.76], [1.45, 9.88, 17.73], [-1.2, 8.33, 17.73], [2.91, 9.36, 18.22], [-5.01, 8.85, 18.22], [-1.38, 3.75, 18.38], [1.23, 14.44, 18.39], [1.12, 11.29, 18.46], [-1.51, 6.92, 18.42], [-0.44, 5.48, 19.44], [2.21, 12.7, 19.45], [-0.43, 2.37, 19.5], [-3.08, 6.72, 19.48], [0.72, 15.96, 20.65], [3.32, 11.24, 20.62], [-2.1, 5.14, 20.48], [0.57, 12.98, 20.62], [-0.9, 9.19, 20.7], [1.73, 9.1, 20.69], [0.48, 17.33, 21.49], [3.11, 9.76, 21.23], [-2.09, 5.6, 22.03], [0.69, 13.11, 22.22], [-0.75, 4.96, 22.79], [1.86, 14.12, 22.78], [0.33, 17.2, 23.1], [3.05, 9.78, 22.84], [-2.13, 7.18, 22.08], [1.2, 11.75, 22.93], [-1.45, 8.08, 23.54], [3.29, 11.6, 23.38], [3.28, 6.19, 41.4], [0.26, 14.86, 40.81], [-1.24, 13.12, 39.3], [3.3, 6.18, 37.85], [0.27, 14.86, 37.2], [3.3, 6.18, 35.44], [0.27, 14.86, 34.8], [-1.23, 13.12, 33.35], [3.3, 6.18, 31.89], [0.28, 14.86, 31.26], [3.23, 6.15, 29.43], [0.26, 14.85, 28.8], [-0.98, 13.18, 27.43], [3.18, 6.06, 25.92], [0.1, 14.79, 25.3], [0.26, 8.79, 41.4], [2.53, 8.36, 40.81], [1.02, 6.62, 39.3], [0.28, 8.78, 37.85], [2.54, 8.35, 37.2], [0.28, 8.78, 35.44], [2.54, 8.35, 34.8], [1.03, 6.62, 33.35], [0.28, 8.78, 31.89], [2.54, 8.35, 31.26], [0.36, 8.79, 29.57], [2.52, 8.31, 28.9], [0.94, 6.8, 27.33], [0.32, 8.77, 26.08], [2.8, 8.4, 25.42], [4.04, 10.09, 41.4], [-4.27, 9.66, 40.81], [-0.49, 17.03, 39.3], [4.05, 10.08, 37.85], [-4.26, 9.65, 37.2], [4.05, 10.08, 35.44], [-4.26, 9.65, 34.8], [-0.48, 17.03, 33.35], [4.05, 10.08, 31.89], [-4.25, 9.65, 31.26], [4.09, 10.06, 29.26], [-4.12, 9.52, 28.73], [-0.26, 16.9, 27.38], [3.99, 10.22, 26.33], [-4.31, 9.83, 25.77], [1.02, 12.69, 41.4], [3.28, 12.26, 40.81], [1.78, 10.52, 39.3], [1.03, 12.69, 37.85], [3.29, 12.25, 37.2], [1.03, 12.68, 35.44], [3.29, 12.25, 34.8], [1.79, 10.52, 33.35], [1.03, 12.68, 31.89], [3.3, 12.25, 31.26], [1.01, 12.7, 29.54], [3.25, 12.37, 28.89], [1.63, 10.48, 27.31], [0.85, 12.71, 25.86], [3.14, 12.15, 25.17], [-0.49, 4.89, 41.4], [1.77, 4.45, 40.81], [0.27, 2.71, 39.3], [-0.48, 4.88, 37.85], [1.78, 4.45, 37.2], [-0.48, 4.88, 35.44], [1.78, 4.45, 34.8], [0.28, 2.71, 33.35], [-0.48, 4.88, 31.89], [1.79, 4.45, 31.26], [-0.44, 4.92, 29.54], [1.71, 4.4, 28.75], [-0.25, 3.09, 27.31], [-0.72, 4.85, 25.81], [1.65, 4.37, 25.67], [-3.51, 7.49, 41.4], [-1.25, 7.06, 40.81], [-2.75, 5.31, 39.3], [-3.49, 7.48, 37.85], [-1.24, 7.05, 37.2], [-3.5, 7.48, 35.44], [-1.24, 7.05, 34.8], [-2.74, 5.32, 33.35], [-3.49, 7.48, 31.89], [-1.23, 7.05, 31.26], [-3.46, 7.47, 29.51], [-1.21, 7.11, 28.85], [-2.73, 5.14, 27.25], [-3.92, 7.5, 25.49], [-1.47, 7.27, 25.22], [-2.76, 11.39, 41.4], [-0.49, 10.96, 40.81], [-2.0, 9.22, 39.3], [-2.74, 11.39, 37.85], [-0.48, 10.95, 37.2], [-2.74, 11.38, 35.44], [-0.48, 10.95, 34.8], [-1.99, 9.22, 33.35], [-2.74, 11.38, 31.89], [-0.48, 10.95, 31.26], [-2.83, 11.4, 29.43], [-0.54, 10.97, 28.82], [-1.66, 9.13, 27.65], [-3.06, 11.43, 24.79], [-0.61, 10.85, 25.18]], "relaxed_positions_A": [[-0.11, 10.02, 6.6], [0.04, 15.67, 6.93], [0.85, 2.44, 6.93], [3.46, 6.56, 6.89], [-1.91, 9.93, 7.07], [0.7, 8.33, 7.13], [-1.24, 13.2, 7.22], [1.33, 5.0, 7.18], [0.3, 3.71, 7.66], [2.95, 5.25, 7.63], [-1.97, 9.9, 8.65], [0.71, 8.4, 8.77], [-0.45, 9.47, 9.22], [2.2, 8.81, 9.23], [0.36, 3.78, 9.29], [2.96, 5.3, 9.27], [-2.36, 11.28, 9.42], [0.28, 6.93, 9.33], [1.37, 5.46, 10.47], [-1.28, 12.66, 10.43], [1.35, 2.39, 10.43], [-1.31, 15.77, 10.4], [2.46, 6.9, 11.55], [-0.18, 11.31, 11.55], [-0.29, 14.43, 11.56], [-2.93, 12.89, 11.56], [0.68, 8.85, 11.73], [-1.96, 9.36, 11.73], [2.15, 8.33, 12.23], [-0.49, 9.88, 12.23], [-0.3, 14.44, 13.19], [-2.94, 12.89, 13.19], [1.17, 4.81, 13.69], [-1.47, 13.41, 13.69], [2.14, 8.34, 13.86], [-0.5, 9.88, 13.86], [-0.61, 15.87, 13.87], [-3.25, 11.46, 13.87], [-2.16, 10.05, 14.98], [0.48, 8.16, 14.98], [3.12, 6.95, 14.98], [0.48, 2.15, 14.98], [-1.08, 11.46, 16.08], [1.56, 6.76, 16.08], [-3.83, 9.88, 16.1], [4.09, 8.34, 16.1], [2.42, 4.3, 16.27], [-0.22, 13.92, 16.27], [-1.39, 12.89, 16.76], [1.25, 5.33, 16.76], [-3.84, 9.88, 17.73], [4.09, 8.33, 17.73], [-2.37, 9.36, 18.22], [0.27, 8.85, 18.22], [-1.41, 12.91, 18.39], [1.26, 5.33, 18.4], [1.14, 2.2, 18.42], [3.75, 6.92, 18.44], [-0.43, 14.67, 19.54], [-3.11, 12.75, 19.51], [-0.45, 11.55, 19.53], [2.21, 6.74, 19.59], [0.58, 6.87, 20.65], [-2.06, 11.41, 20.6], [-2.09, 14.5, 20.76], [0.48, 3.8, 20.67], [4.33, 8.77, 20.84], [-3.69, 9.32, 20.98], [0.39, 8.35, 21.27], [-2.24, 9.96, 21.28], [-2.11, 14.28, 22.38], [0.41, 3.84, 22.29], [-0.76, 13.45, 22.83], [1.94, 4.16, 22.77], [0.36, 8.54, 22.9], [-2.03, 10.02, 22.91], [2.99, 6.42, 23.35], [0.02, 2.56, 23.17], [3.7, 8.16, 23.67], [-0.07, 10.43, 23.37], [-0.11, 0.92, 6.6], [0.04, 6.56, 6.93], [0.85, 11.55, 6.93], [-1.83, 6.56, 6.89], [3.38, 9.93, 7.07], [-4.59, 8.33, 7.13], [-1.24, 4.09, 7.22], [1.33, 14.11, 7.18], [0.3, 12.82, 7.66], [-2.33, 5.25, 7.63], [3.31, 9.9, 8.65], [-4.58, 8.4, 8.77], [4.83, 9.47, 9.22], [-3.08, 8.81, 9.23], [0.36, 12.88, 9.29], [-2.33, 5.3, 9.27], [2.93, 11.28, 9.42], [0.28, 16.04, 9.33], [1.37, 14.57, 10.47], [-1.28, 3.56, 10.43], [1.35, 11.49, 10.43], [-1.31, 6.66, 10.4], [-2.83, 6.9, 11.55], [-0.18, 2.2, 11.55], [-0.29, 5.33, 11.56], [2.35, 12.89, 11.56], [-4.6, 8.85, 11.73], [3.32, 9.36, 11.73], [-3.14, 8.33, 12.23], [4.79, 9.88, 12.23], [-0.3, 5.33, 13.19], [2.35, 12.89, 13.19], [1.17, 13.92, 13.69], [-1.47, 4.3, 13.69], [-3.14, 8.34, 13.86], [4.78, 9.88, 13.86], [-0.61, 6.76, 13.87], [2.04, 11.46, 13.87], [3.12, 10.05, 14.98], [0.48, 17.27, 14.98], [-2.16, 6.95, 14.98], [0.48, 11.26, 14.98], [-1.08, 2.35, 16.08], [-3.72, 6.76, 16.08], [1.45, 9.88, 16.1], [-1.19, 8.34, 16.1], [2.42, 13.41, 16.27], [-0.22, 4.81, 16.27], [-1.39, 3.78, 16.76], [1.25, 14.44, 16.76], [1.45, 9.88, 17.73], [-1.2, 8.33, 17.73], [2.91, 9.36, 18.22], [-5.01, 8.85, 18.22], [-1.38, 3.74, 18.37], [1.23, 14.45, 18.38], [1.12, 11.3, 18.44], [-1.51, 6.91, 18.41], [-0.43, 5.49, 19.45], [2.23, 12.67, 19.47], [-0.42, 2.38, 19.51], [-3.07, 6.71, 19.49], [0.72, 15.96, 20.65], [3.33, 11.24, 20.62], [-2.09, 5.12, 20.47], [0.58, 12.97, 20.62], [-0.91, 9.18, 20.68], [1.71, 9.14, 20.7], [0.47, 17.33, 21.49], [3.11, 9.76, 21.24], [-2.07, 5.6, 22.02], [0.71, 13.11, 22.23], [-0.73, 4.97, 22.77], [1.88, 14.12, 22.76], [0.33, 17.2, 23.1], [3.06, 9.79, 22.86], [-2.11, 7.18, 22.03], [1.2, 11.75, 22.95], [-1.48, 8.07, 23.52], [3.29, 11.61, 23.4], [3.26, 6.18, 41.42], [0.24, 14.86, 40.83], [-1.27, 13.12, 39.32], [3.27, 6.18, 37.86], [0.24, 14.85, 37.21], [3.27, 6.17, 35.45], [0.25, 14.85, 34.82], [-1.26, 13.12, 33.36], [3.27, 6.17, 31.9], [0.25, 14.85, 31.27], [3.2, 6.14, 29.42], [0.23, 14.84, 28.83], [-1.01, 13.16, 27.42], [3.2, 6.06, 25.94], [0.12, 14.8, 25.34], [0.24, 8.78, 41.42], [2.5, 8.35, 40.83], [0.99, 6.61, 39.32], [0.25, 8.78, 37.86], [2.51, 8.35, 37.21], [0.25, 8.78, 35.45], [2.51, 8.34, 34.82], [1.01, 6.61, 33.36], [0.25, 8.77, 31.9], [2.51, 8.34, 31.27], [0.34, 8.78, 29.54], [2.52, 8.31, 28.91], [0.87, 6.73, 27.29], [0.3, 8.76, 26.09], [2.76, 8.39, 25.42], [4.01, 10.08, 41.42], [-4.29, 9.65, 40.83], [-0.52, 17.02, 39.32], [4.03, 10.08, 37.86], [-4.28, 9.65, 37.21], [4.02, 10.08, 35.45], [-4.28, 9.64, 34.82], [-0.5, 17.02, 33.36], [4.03, 10.08, 31.9], [-4.28, 9.65, 31.27], [4.05, 10.07, 29.3], [-4.16, 9.55, 28.77], [-0.36, 16.9, 27.41], [4.0, 10.2, 26.3], [-4.29, 9.79, 25.79], [0.99, 12.69, 41.42], [3.25, 12.26, 40.83], [1.75, 10.51, 39.32], [1.01, 12.68, 37.86], [3.26, 12.25, 37.21], [1.01, 12.68, 35.45], [3.27, 12.25, 34.82], [1.76, 10.52, 33.36], [1.01, 12.68, 31.9], [3.27, 12.25, 31.27], [1.0, 12.69, 29.53], [3.23, 12.34, 28.9], [1.62, 10.51, 27.3], [0.86, 12.69, 25.88], [3.16, 12.18, 25.19], [-0.52, 4.88, 41.42], [1.75, 4.45, 40.83], [0.24, 2.71, 39.32], [-0.5, 4.87, 37.86], [1.75, 4.44, 37.21], [-0.5, 4.87, 35.45], [1.76, 4.44, 34.82], [0.25, 2.71, 33.36], [-0.5, 4.87, 31.9], [1.76, 4.44, 31.27], [-0.48, 4.9, 29.53], [1.69, 4.38, 28.76], [-0.22, 3.04, 27.35], [-0.67, 4.87, 25.84], [1.68, 4.35, 25.66], [-3.54, 7.48, 41.42], [-1.27, 7.05, 40.83], [-2.78, 5.31, 39.32], [-3.52, 7.48, 37.86], [-1.27, 7.04, 37.21], [-3.52, 7.47, 35.45], [-1.26, 7.04, 34.82], [-2.77, 5.31, 33.36], [-3.52, 7.47, 31.9], [-1.26, 7.04, 31.27], [-3.51, 7.47, 29.51], [-1.25, 7.09, 28.86], [-2.75, 5.24, 27.25], [-3.84, 7.46, 25.68], [-1.44, 7.24, 25.18], [-2.78, 11.39, 41.42], [-0.52, 10.95, 40.83], [-2.02, 9.21, 39.32], [-2.77, 11.38, 37.86], [-0.51, 10.95, 37.21], [-2.77, 11.38, 35.45], [-0.51, 10.95, 34.82], [-2.01, 9.21, 33.36], [-2.77, 11.38, 31.9], [-0.5, 10.95, 31.27], [-2.83, 11.39, 29.44], [-0.55, 10.96, 28.82], [-1.73, 9.09, 27.6], [-3.05, 11.4, 24.83], [-0.6, 10.85, 25.17]], "largest_force_eV_per_A": 0.078}, "notes_on_the_results": {"warnings": ["ZnSiO₃'s bare levels, and so the dipole, are those of its partly filled plane, and may be far from a real surface's. So may the line-up, where the crystals hardly bond.", "The joined cell has rearranged, moving an atom of Zn in ZnSiO₃ by 1.6 Å, and another search could end elsewhere.", "The crystals have begun to react or mix, and the values include that. These atoms have lost at least half of their shortest bonds to their own crystal, and are bonded to the other: 1 La of La₂O₃ (from O to O).", "Alone, the slab of ZnSiO₃ has rearranged, moving an atom of Zn by 2.0 Å. Its bare levels are that slab's, and the work is measured against it."]}, "run_times": ["structure search with the learned potential PET-MAD and D3 (265 atoms): 1,026 s on 16 vCPUs (AMD EPYC).", "r²SCAN+rVV10 potentials and edges of a bulk crystal in our DFT code, 2 runs (5 to 20 atoms): 6 to 7 s each on 16 vCPUs (AMD EPYC).", "HSE06 band edges of a bulk crystal in our DFT code, 2 runs (5 to 20 atoms): 7 to 13 s each on 16 vCPUs (AMD EPYC).", "r²SCAN+rVV10 relaxation of a slab in our DFT code, 3 runs (105 to 265 atoms): 134 to 926 s each on 16 vCPUs (AMD EPYC, Intel Xeon).", "r²SCAN+rVV10 single point of a slab in our DFT code, 3 runs (105 to 265 atoms): 38 to 201 s each on 16 vCPUs (AMD EPYC)."]}